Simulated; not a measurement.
{"series": "added S (1/2 for each (1×1) cell), on bare (100) faces of the class: metallic nitride", "what_changes": "the material, and with it the slab's cell and thickness", "about": "These values are gathered from the members' own records, and the series may have further members that aren't given here. A pair of members is compared in the methods that have both. The methods disagree on it if two put it in opposite orders, each by more than any stated margin, and it's otherwise too close to tell if one is within that margin. Signs are counted likewise. A percentage is null where the mean size is within the margin. Agreement between methods doesn't show that they're right.", "quantities": [{"quantity": "the mean energy of 1/2 S₂(g) → S(surface), in eV", "methods_and_checks": ["r²SCAN+rVV10, on the lowest structures that a search on learned potentials and DFT's relaxations found. A mean or a change counts from the starting surface. RPBE and rev-vdW-DF2 are single points on the r²SCAN+rVV10 structures and lattice, and of those only rev-vdW-DF2 has dispersion. The cell keeps the untreated lattice, so a modified layer can be strained. Energies have no zero-point, thermal or spin–orbit terms, and none is a barrier. These values haven't been checked against measurements."], "members": [{"member": "bare HfN(100), at 4.9 per nm²", "note": "Back bonds broken in the cell: 6. Added atoms that lie beneath a neighbour: 0. Atoms other than H, N, O, S and halogens that lie over 1.2 Å from the starting places that they best match: 2 Hf (up to 2.0 Å; 1 lifted by over 1.5 Å, and at most 1.7). Its own record lists a doubt.", "r²SCAN+rVV10": -2.99, "RPBE": -2.34, "rev-vdW-DF2": -2.57}, {"member": "bare NbN(100), at 5.2 per nm²", "note": "Back bonds broken in the cell: 5. Added atoms that lie beneath a neighbour: 0. Atoms other than H, N, O, S and halogens that lie over 1.2 Å from the starting places that they best match: 1 Nb (up to 5.5 Å; 1 lifted by over 1.5 Å, and at most 2.3). New bonds among the surface's own atoms: 1 Nb–N. Its own record lists a doubt.", "r²SCAN+rVV10": -2.13, "RPBE": -1.62, "rev-vdW-DF2": -1.92}, {"member": "bare TiN(100), at 5.6 per nm²", "note": "Back bonds broken in the cell: 1. Added atoms that lie beneath a neighbour: 0. Atoms other than H, N, O, S and halogens that lie over 1.2 Å from the starting places that they best match: 1 Ti (up to 1.3 Å).", "r²SCAN+rVV10": -1.5, "RPBE": -0.96, "rev-vdW-DF2": -1.3}, {"member": "bare ZrN(100), at 4.8 per nm²", "note": "Back bonds broken in the cell: 6. Added atoms that lie beneath a neighbour: 0. Atoms other than H, N, O, S and halogens that lie over 1.2 Å from the starting places that they best match: 2 Zr (up to 2.1 Å; 1 lifted by over 1.5 Å, and at most 1.7).", "r²SCAN+rVV10": -2.49, "RPBE": -1.83, "rev-vdW-DF2": -2.1}], "agreement": {"margin": 0.03, "all methods": {"on_each_member's_sign": {"agree": 4, "disagree": 0}, "on_each_pair's_order": {"agree": 6, "disagree": 0}}, "RPBE against r²SCAN+rVV10": {"on_each_member's_sign": {"agree": 4, "disagree": 0}, "on_each_pair's_order": {"agree": 6, "disagree": 0}, "mean_difference": 0.59, "mean_absolute_difference_as_percent_of_the_mean_size": 25.9, "mean_absolute_difference_in_changes_between_members_as_percent_of_their_mean_size": 11.6}, "rev-vdW-DF2 against r²SCAN+rVV10": {"on_each_member's_sign": {"agree": 4, "disagree": 0}, "on_each_pair's_order": {"agree": 6, "disagree": 0}, "mean_difference": 0.305, "mean_absolute_difference_as_percent_of_the_mean_size": 13.4, "mean_absolute_difference_in_changes_between_members_as_percent_of_their_mean_size": 17.4}}}, {"quantity": "the change of the work function, in eV", "methods_and_checks": ["r²SCAN+rVV10, on the lowest structures that a search on learned potentials and DFT's relaxations found. A mean or a change counts from the starting surface. RPBE and rev-vdW-DF2 are single points on the r²SCAN+rVV10 structures and lattice, and of those only rev-vdW-DF2 has dispersion. The cell keeps the untreated lattice, so a modified layer can be strained. Energies have no zero-point, thermal or spin–orbit terms, and none is a barrier. These values haven't been checked against measurements. A rebuilt layer's shift of levels depends on the structure that its search ended in, which all the methods share. In 76 such layers a second search moved it by a mean 22% (0.24 eV) in r²SCAN+rVV10, and by up to 2 eV, with a change of sign. It moved 78 plain overlayers' shifts by a mean 4%, and seven of those by 0.05 to 0.5 eV."], "members": [{"member": "bare HfN(100), at 4.9 per nm²", "note": "Its own record lists a doubt.", "r²SCAN+rVV10": 2.58, "RPBE": 2.65, "rev-vdW-DF2": 2.36}, {"member": "bare NbN(100), at 5.2 per nm²", "note": "Its own record lists a doubt.", "r²SCAN+rVV10": 2.06, "RPBE": 2.03, "rev-vdW-DF2": 1.77}, {"member": "bare TiN(100), at 5.6 per nm²", "r²SCAN+rVV10": 3.15, "RPBE": 3.09, "rev-vdW-DF2": 2.81}, {"member": "bare ZrN(100), at 4.8 per nm²", "r²SCAN+rVV10": 2.95, "RPBE": 2.94, "rev-vdW-DF2": 2.65}], "agreement": {"margin": 0.03, "all methods": {"on_each_member's_sign": {"agree": 4, "disagree": 0}, "on_each_pair's_order": {"agree": 6, "disagree": 0}}, "RPBE against r²SCAN+rVV10": {"on_each_member's_sign": {"agree": 4, "disagree": 0}, "on_each_pair's_order": {"agree": 6, "disagree": 0}, "mean_difference": -0.0075, "mean_absolute_difference_as_percent_of_the_mean_size": 1.6, "mean_absolute_difference_in_changes_between_members_as_percent_of_their_mean_size": 11.3}, "rev-vdW-DF2 against r²SCAN+rVV10": {"on_each_member's_sign": {"agree": 4, "disagree": 0}, "on_each_pair's_order": {"agree": 6, "disagree": 0}, "mean_difference": -0.288, "mean_absolute_difference_as_percent_of_the_mean_size": 10.7, "mean_absolute_difference_in_changes_between_members_as_percent_of_their_mean_size": 10.2}}}]}